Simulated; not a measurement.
{"material": "P6₃/mmc C(0001) on Fd-3m Ge(100)", "family": "metals on semiconductors and insulators", "design": {"substrate": "Ge", "film": "C P6_3/mmc", "fit": 1}, "method": "One abrupt interface between two stoichiometric slabs in vacuum, at 0 K, with the film strained to the substrate. Indices are on the axes of each space group's standard setting. Each crystal was relaxed beforehand in r²SCAN+rVV10 in VASP. The learned potential PET-MAD ranked its faces and endings, and with D3 chose the arrangement, and but for magnetic metals and some other magnets set the film's thinning and inner displacements and each slab's far face, which DFT holds as they are. r²SCAN+rVV10 in our DFT code (PAW, 480 eV, dipole correction) relaxed up to 6 Å on each side of the interface, and the same atoms of each slab alone, for up to three pairs of endings. The values are those of the pair with the highest work of separation less the cost of its two cuts, which is the potential's less what the bare slabs gain in DFT. Band edges are those of the unstrained bulk crystals in HSE06, plus any spin–orbit shift from r²SCAN in VASP, lined up by the atoms' potentials in each slab's middle, and followed to the interface along any field there.", "check_against_measurements": {"summary": "The barriers were compared with published measurements on 249 pairs, whatever face was measured and with a pair's two barriers related by its measured gap, and were 0.45 eV off for electrons and 0.53 for holes (root mean square), with the largest misses on wide gaps. Their differences between two substrates under one metal beat predicting none, though for electrons only narrowly without the gaps of over 5 eV, but those between two metals on one substrate didn't: they were 0.44 eV off against 0.38, though 70% of those measured at 0.2 eV or more had the right sign. The works were compared with those of 62 pairs, mostly from liquid drops on ceramics or glass and then raised by 28% (the median by which the solid metals' calculated surface energies exceed their liquids' measured surface tensions), and were 0.76 J/m² too high on average, most of all on nitrides, SiC and diamond, and their differences were worse than predicting none (1.04 against 0.54 J/m²). The dipole is unchecked. Where two metals' barriers were calculated to differ by 0.65 eV or more, the measured difference was typically a third of that, so a ranking of metals is the calculation's, and may not hold in real contacts. The 25 electron barriers that were calculated at 0.6 eV or less, with 1.5 eV or more for holes, were 0.5 eV too low on average. About a fifth of the library was added after this comparison: most of its magnets, ordered alloys and semimetals, every crystal of over 24 atoms, and those with Pr, Nd or a noble gas. Eleven electron barriers with those metals, seven of them Cr's, were then 0.77 eV off, or 0.43 without Cr on BN, which was 2.2 eV too low. Three more were stopped unfinished.", "properties": {"electron barrier": {"bar": "missed, with an error in a change of substrate of 0.63 eV, against a bar of 0.40 and 1.31 for predicting no change", "least_change_taken_as_resolved": "0.65 eV"}, "hole barrier": {"bar": "missed, with an error in a change of substrate of 0.80 eV, against a bar of 0.40 and 1.71 for predicting no change", "least_change_taken_as_resolved": "0.8 eV"}}, "failed": {"a barrier's change between two metals on one substrate": "an error of 0.44 eV, against a bar of 0.40 and 0.38 for predicting no change", "work of separation": "an error in a change of 1.04 J/m², against a bar of 0.45 and 0.54 for predicting no change"}}, "known_limit": "Against measurements of liquid metals on crystals with a gap, this method's works of separation did worse than predicting no change. They are those of ideal, clean faces, and can be many times the measured ones, above all on diamond, SiC and nitrides. Our DFT code often warns that a k-mesh, which is shifted off Γ, lacks the crystal's symmetry. For 107 bulk crystals with that warning, the HSE06 gaps were within 0.1 eV of VASP's. Its effect on the slabs is untested.", "warnings": ["Nothing tests how far the two crystals would react in time, or whether this interface could be grown. Other faces, endings or oxygen contents can give very different values."], "caution": "Some of these results are doubtful; see the notes after them.", "substrate": {"formula": "Ge", "space_group": "Fd-3m", "lattice_lengths_A": [5.658, 5.658, 5.658], "face": "(100)", "cells_in_the_ending": 1, "outer_planes_before_relaxing": "Ge, Ge at 1.4 Å, Ge at 2.8 Å", "hse06_gap_eV": 0.67, "r2scan_rvv10_gap_without_spin_orbit_coupling_eV": 0.44, "spin_orbit_coupling_included": true, "bare_ionisation_energy_eV": 4.46, "bare_electron_affinity_eV": 3.79}, "film": {"formula": "C", "space_group": "P6_3/mmc", "lattice_lengths_A": [2.456, 2.456, 6.64], "face": "(0001)", "cells_in_the_ending": 1, "outer_planes_before_relaxing": "C₂, C₂ at 3.3 Å", "note": "The lattice lengths are the unstrained crystal's, and the bare levels the strained film's.", "bare_work_function_eV": 4.38}, "fit": "15 cells of C(0001) on 5 of Ge(100), with [7-5-20] along [01-3], in 80.0 Å² and 210 atoms; the film is strained by +3.0% and −0.9% in the plane and +0.4% along its normal", "values": {"electron_barrier_eV": 0.78, "hole_barrier_eV": -0.11, "work_of_separation_J_per_m2": 0.23, "shortest_distance_across_A": 3.37, "interface_dipole_eV": -0.19}, "standard_errors": {"electron_barrier_eV": 0.22, "hole_barrier_eV": 0.22, "interface_dipole_eV": 0.22}, "definitions": {"electron_barrier_eV": "The substrate's conduction edge less the Fermi level.", "hole_barrier_eV": "The Fermi level less the substrate's valence edge.", "work_of_separation_J_per_m2": "The energy to part the interface into two relaxed slabs, with the film still strained.", "shortest_distance_across_A": "The shortest distance between an atom of the substrate and one of the film.", "interface_dipole_eV": "How far joining raises the film's levels against the substrate's, from where a common vacuum level puts them.", "standard_errors": "Rough allowances for tied endings, a field in a slab, charge in r²SCAN's bands or a semimetal's gap on the k-mesh. They aren't statistical, and leave out the method's own error."}, "search": ["the learned potential PET-MAD, with D3's dispersion, relaxed 32 placings, and has a work of separation of 0.19 J/m² for this one", "Ge ends, before relaxing and in one cell of its face, in Ge, Ge at 1.4 Å, Ge at 2.8 Å", "C ends, before relaxing and in one cell of its face, in C₂, C₂ at 3.3 Å", "the far face of Ge, away from the interface, is capped with hydrogen, which the count of atoms includes"], "other_endings": [], "bonding": "shortest distance across 3.37 Å (C–Ge, the film's atom first); contacts within 1.17 times their covalent radii and 0.7 Å of both atoms' shortest: none", "structure": {"cell_A": [[4.001, 8.002, 0.0], [-8.002, 4.001, 0.0], [0.0, 0.0, 50.4]], "symbols": "Ge Ge Ge Ge Ge Ge Ge Ge Ge Ge Ge Ge Ge Ge Ge Ge H H Ge Ge Ge Ge Ge Ge Ge Ge Ge Ge Ge Ge Ge Ge Ge Ge H H Ge Ge Ge Ge Ge Ge Ge Ge Ge Ge Ge Ge Ge Ge Ge Ge H H Ge Ge Ge Ge Ge Ge Ge Ge Ge Ge Ge Ge Ge Ge Ge Ge H H Ge Ge Ge Ge Ge Ge Ge Ge Ge Ge Ge Ge Ge Ge Ge Ge H H C C C C C C C C C C C C C C C C C C C C C C C C C C C C C C C C C C C C C C C C C C C C C C C C C C C C C C C C C C C C C C C C C C C C C C C C C C C C C C C C C C C C C C C C C C C C C C C C C C C C C C C C C C C C C C C C C C C C C C C C", "substrate_atoms": 90, "positions_from_the_learned_potential_A": [[-4.0, 6.01, 8.19], [-4.0, 4.01, 9.56], [-2.0, 4.01, 10.97], [-2.0, 6.01, 12.39], [-4.0, 6.0, 13.81], [-4.0, 8.0, 15.23], [-2.0, 8.0, 16.64], [-2.0, 6.0, 18.05], [-4.0, 6.0, 19.47], [-4.0, 4.0, 20.88], [-2.0, 4.0, 22.3], [-2.0, 6.0, 23.71], [-4.0, 5.91, 25.14], [-4.04, 3.96, 26.67], [-1.97, 4.13, 28.05], [-1.08, 6.01, 29.39], [-2.81, 6.02, 7.24], [-5.19, 6.01, 7.25], [-4.0, 10.01, 8.19], [-4.0, 8.01, 9.56], [-2.0, 8.01, 10.97], [-2.0, 10.01, 12.39], [-4.0, 10.0, 13.81], [-4.0, 12.0, 15.23], [-6.0, 4.0, 16.64], [-2.0, 10.0, 18.05], [-4.0, 10.0, 19.47], [-4.0, 8.0, 20.88], [-2.0, 8.0, 22.3], [-2.0, 10.0, 23.71], [-4.0, 9.91, 25.11], [-4.04, 7.88, 26.56], [-2.08, 7.88, 28.08], [-3.03, 9.97, 28.99], [-2.81, 10.02, 7.24], [2.81, 6.01, 7.25], [0.01, 2.01, 8.19], [0.0, 0.01, 9.56], [-6.0, 4.01, 10.97], [-6.0, 6.01, 12.39], [-0.0, 2.0, 13.81], [-0.0, 4.0, 15.23], [-6.0, 8.0, 16.64], [-6.0, 6.0, 18.05], [0.0, 2.0, 19.47], [0.0, 0.0, 20.88], [-6.0, 4.0, 22.3], [-6.0, 6.0, 23.71], [0.0, 2.05, 25.1], [-4.01, 11.98, 26.41], [-6.14, 4.04, 28.0], [-6.62, 6.01, 29.48], [-6.81, 6.02, 7.24], [-1.19, 2.01, 7.25], [0.01, 6.01, 8.19], [0.0, 4.01, 9.56], [-6.0, 8.01, 10.97], [2.0, 6.01, 12.39], [-0.0, 6.0, 13.81], [-0.0, 8.0, 15.23], [2.0, 8.0, 16.64], [2.0, 6.0, 18.05], [0.0, 6.0, 19.47], [-0.0, 4.0, 20.88], [-6.0, 8.0, 22.3], [2.0, 6.0, 23.71], [-0.01, 6.09, 25.14], [0.02, 4.09, 26.52], [1.97, 3.99, 28.02], [2.44, 5.97, 29.5], [1.19, 6.02, 7.24], [-1.19, 6.01, 7.25], [-4.0, 2.01, 8.19], [0.0, 8.01, 9.56], [2.0, 8.01, 10.97], [-2.0, 2.0, 12.39], [-0.0, 10.0, 13.81], [-4.0, 4.0, 15.23], [-2.0, 4.0, 16.64], [-2.0, 2.0, 18.05], [-4.0, 2.0, 19.47], [-0.0, 8.0, 20.88], [2.0, 8.0, 22.3], [-2.0, 2.0, 23.71], [-4.0, 2.01, 25.17], [-0.03, 8.05, 26.66], [2.07, 7.92, 27.97], [-1.03, 2.01, 28.86], [-2.81, 2.02, 7.24], [-1.19, 10.01, 7.25], [-4.3, 9.47, 43.16], [-3.32, 10.53, 43.16], [-4.33, 9.54, 39.63], [-2.91, 9.28, 39.63], [-4.32, 9.52, 36.14], [-3.33, 10.58, 36.14], [-4.35, 9.64, 32.69], [-2.93, 9.37, 32.67], [-3.77, 11.87, 43.16], [-6.79, 4.93, 43.16], [-7.8, 3.94, 39.63], [-6.38, 3.68, 39.63], [-7.78, 3.92, 36.14], [-6.8, 4.98, 36.14], [-7.82, 4.04, 32.68], [-6.4, 3.77, 32.67], [0.77, 2.27, 43.16], [-6.26, 7.33, 43.16], [0.74, 2.34, 39.63], [-5.84, 6.08, 39.63], [0.76, 2.32, 36.14], [-6.27, 7.38, 36.14], [0.72, 2.43, 32.71], [-5.86, 6.17, 32.71], [-2.43, 7.87, 43.16], [-1.46, 8.93, 43.16], [-2.46, 7.94, 39.63], [-1.04, 7.68, 39.63], [-2.45, 7.92, 36.14], [-1.47, 8.98, 36.14], [-2.48, 8.03, 32.67], [-1.06, 7.78, 32.67], [-1.9, 10.27, 43.16], [-4.92, 3.33, 43.16], [-1.93, 10.34, 39.63], [-0.51, 10.08, 39.63], [-1.92, 10.32, 36.14], [-4.94, 3.38, 36.14], [-1.95, 10.43, 32.66], [-0.53, 10.18, 32.65], [-5.37, 4.67, 43.16], [-4.39, 5.73, 43.16], [-5.4, 4.74, 39.63], [-3.98, 4.48, 39.63], [-5.38, 4.72, 36.14], [-4.4, 5.78, 36.14], [-5.42, 4.83, 32.69], [-4.0, 4.57, 32.67], [-4.84, 7.07, 43.16], [-3.86, 8.13, 43.16], [-4.86, 7.14, 39.63], [-3.44, 6.88, 39.63], [-4.85, 7.12, 36.14], [-3.87, 8.18, 36.14], [-4.88, 7.23, 32.7], [-3.46, 6.97, 32.68], [-0.57, 6.27, 43.16], [0.41, 7.33, 43.16], [-0.6, 6.34, 39.63], [0.83, 6.08, 39.63], [-0.59, 6.32, 36.14], [0.4, 7.38, 36.13], [-0.62, 6.44, 32.69], [0.81, 6.17, 32.69], [-0.03, 8.67, 43.16], [-3.06, 1.73, 43.16], [-0.06, 8.74, 39.63], [1.36, 8.48, 39.63], [-0.05, 8.71, 36.14], [-3.07, 1.77, 36.14], [-0.08, 8.84, 32.66], [1.34, 8.57, 32.67], [-3.5, 3.07, 43.16], [-2.52, 4.13, 43.16], [-3.53, 3.14, 39.63], [-2.11, 2.88, 39.63], [-3.52, 3.11, 36.14], [-2.54, 4.18, 36.14], [-3.55, 3.24, 32.66], [-2.13, 2.97, 32.67], [-2.97, 5.47, 43.16], [-1.99, 6.53, 43.16], [-3.0, 5.54, 39.63], [-1.58, 5.28, 39.63], [-2.99, 5.51, 36.14], [-2.01, 6.58, 36.14], [-3.02, 5.63, 32.67], [-1.6, 5.37, 32.68], [1.83, 7.07, 43.16], [2.81, 8.13, 43.16], [1.8, 7.14, 39.63], [3.23, 6.88, 39.63], [1.82, 7.12, 36.14], [2.8, 8.18, 36.14], [1.79, 7.24, 32.69], [3.2, 6.98, 32.7], [-1.63, 1.47, 43.16], [-0.66, 2.53, 43.16], [-1.66, 1.54, 39.63], [-0.24, 1.28, 39.63], [-1.65, 1.52, 36.14], [-0.67, 2.58, 36.14], [-1.68, 1.63, 32.67], [-0.26, 1.37, 32.69], [-1.1, 3.87, 43.16], [-0.12, 4.93, 43.16], [-1.13, 3.94, 39.63], [0.29, 3.68, 39.63], [-1.12, 3.92, 36.14], [-0.14, 4.98, 36.14], [-1.15, 4.03, 32.68], [0.27, 3.77, 32.7], [1.3, 4.67, 43.16], [2.28, 5.73, 43.16], [1.27, 4.74, 39.63], [-5.31, 8.48, 39.63], [1.28, 4.72, 36.13], [2.27, 5.78, 36.14], [1.25, 4.83, 32.7], [-5.33, 8.57, 32.7]], "relaxed_positions_A": [[-4.0, 6.01, 8.19], [-4.0, 4.01, 9.56], [-2.0, 4.01, 10.97], [-2.0, 6.01, 12.39], [-4.0, 6.0, 13.81], [-4.0, 8.0, 15.23], [-2.0, 8.0, 16.64], [-2.0, 6.0, 18.05], [-4.0, 6.0, 19.47], [-4.0, 4.0, 20.88], [-2.0, 4.0, 22.3], [-2.0, 6.0, 23.71], [-4.0, 5.93, 25.12], [-4.01, 3.98, 26.64], [-1.97, 4.11, 28.04], [-1.03, 6.02, 29.29], [-2.81, 6.02, 7.24], [-5.19, 6.01, 7.25], [-4.0, 10.01, 8.19], [-4.0, 8.01, 9.56], [-2.0, 8.01, 10.97], [-2.0, 10.01, 12.39], [-4.0, 10.0, 13.81], [-4.0, 12.0, 15.23], [-6.0, 4.0, 16.64], [-2.0, 10.0, 18.05], [-4.0, 10.0, 19.47], [-4.0, 8.0, 20.88], [-2.0, 8.0, 22.3], [-2.0, 10.0, 23.71], [-4.01, 9.92, 25.11], [-4.04, 7.89, 26.53], [-2.1, 7.9, 28.06], [-3.04, 10.02, 28.87], [-2.81, 10.02, 7.24], [2.81, 6.01, 7.25], [0.01, 2.01, 8.19], [0.0, 0.01, 9.56], [-6.0, 4.01, 10.97], [-6.0, 6.01, 12.39], [0.0, 2.0, 13.81], [0.0, 4.0, 15.23], [-6.0, 8.0, 16.64], [-6.0, 6.0, 18.05], [0.0, 2.0, 19.47], [0.0, 0.0, 20.88], [-6.0, 4.0, 22.3], [-6.0, 6.0, 23.71], [0.01, 2.04, 25.12], [-4.01, 11.98, 26.44], [-6.08, 4.12, 28.01], [-6.57, 6.07, 29.5], [-6.81, 6.02, 7.24], [-1.19, 2.01, 7.25], [0.01, 6.01, 8.19], [0.0, 4.01, 9.56], [-6.0, 8.01, 10.97], [2.0, 6.01, 12.39], [0.0, 6.0, 13.81], [0.0, 8.0, 15.23], [2.0, 8.0, 16.64], [2.0, 6.0, 18.05], [0.0, 6.0, 19.47], [0.0, 4.0, 20.88], [-6.0, 8.0, 22.3], [2.0, 6.0, 23.71], [-0.01, 6.08, 25.12], [0.06, 4.1, 26.51], [2.01, 4.02, 28.0], [2.5, 5.96, 29.54], [1.19, 6.02, 7.24], [-1.19, 6.01, 7.25], [-4.0, 2.01, 8.19], [0.0, 8.01, 9.56], [2.0, 8.01, 10.97], [-2.0, 2.0, 12.39], [0.0, 10.0, 13.81], [-4.0, 4.0, 15.23], [-2.0, 4.0, 16.64], [-2.0, 2.0, 18.05], [-4.0, 2.0, 19.47], [0.0, 8.0, 20.88], [2.0, 8.0, 22.3], [-2.0, 2.0, 23.71], [-4.01, 2.0, 25.18], [-0.02, 8.02, 26.65], [2.07, 7.88, 27.99], [-0.96, 2.0, 28.76], [-2.81, 2.02, 7.24], [-1.19, 10.01, 7.25], [-4.27, 9.41, 42.94], [-3.29, 10.47, 42.94], [-4.3, 9.48, 39.41], [-2.88, 9.22, 39.41], [-4.34, 9.6, 36.09], [-3.35, 10.66, 36.09], [-4.34, 9.6, 32.77], [-2.92, 9.35, 32.74], [-3.74, 11.81, 42.94], [-6.76, 4.87, 42.94], [-7.77, 3.88, 39.41], [-6.34, 3.62, 39.41], [-7.81, 4.0, 36.09], [-6.82, 5.05, 36.09], [-7.81, 4.0, 32.77], [-6.39, 3.75, 32.75], [0.8, 2.21, 42.94], [-6.22, 7.27, 42.94], [0.77, 2.28, 39.41], [-5.81, 6.02, 39.41], [0.73, 2.39, 36.09], [-6.29, 7.45, 36.09], [0.73, 2.4, 32.79], [-5.86, 6.15, 32.79], [-2.4, 7.81, 42.94], [-1.42, 8.87, 42.94], [-2.43, 7.88, 39.41], [-1.01, 7.62, 39.41], [-2.47, 8.0, 36.09], [-1.49, 9.05, 36.09], [-2.47, 8.0, 32.74], [-1.05, 7.75, 32.73], [-1.87, 10.21, 42.94], [-4.89, 3.27, 42.94], [-1.9, 10.28, 39.41], [-0.48, 10.02, 39.41], [-1.94, 10.4, 36.09], [-4.95, 3.45, 36.09], [-1.94, 10.4, 32.73], [-0.52, 10.15, 32.72], [-5.34, 4.61, 42.94], [-4.36, 5.67, 42.94], [-5.36, 4.68, 39.41], [-3.94, 4.42, 39.41], [-5.4, 4.8, 36.09], [-4.42, 5.85, 36.09], [-5.41, 4.81, 32.76], [-3.99, 4.55, 32.73], [-4.8, 7.01, 42.94], [-3.82, 8.07, 42.94], [-4.83, 7.08, 39.41], [-3.41, 6.82, 39.41], [-4.87, 7.2, 36.09], [-3.89, 8.25, 36.09], [-4.88, 7.2, 32.77], [-3.46, 6.95, 32.75], [-0.54, 6.21, 42.94], [0.44, 7.27, 42.94], [-0.56, 6.28, 39.41], [0.86, 6.02, 39.41], [-0.6, 6.4, 36.09], [0.38, 7.45, 36.09], [-0.61, 6.4, 32.75], [0.81, 6.15, 32.76], [-0.0, 8.61, 42.94], [-3.02, 1.67, 42.94], [-0.03, 8.68, 39.41], [1.39, 8.42, 39.41], [-0.07, 8.8, 36.08], [-3.09, 1.85, 36.09], [-0.07, 8.8, 32.73], [1.35, 8.55, 32.74], [-3.47, 3.01, 42.94], [-2.49, 4.07, 42.94], [-3.5, 3.08, 39.41], [-2.08, 2.82, 39.41], [-3.54, 3.2, 36.09], [-2.55, 4.25, 36.09], [-3.54, 3.2, 32.72], [-2.12, 2.94, 32.72], [-2.94, 5.41, 42.94], [-1.96, 6.47, 42.94], [-2.96, 5.48, 39.41], [-1.54, 5.22, 39.41], [-3.0, 5.6, 36.09], [-2.02, 6.65, 36.09], [-3.01, 5.6, 32.73], [-1.59, 5.34, 32.74], [1.86, 7.01, 42.94], [2.84, 8.07, 42.94], [1.84, 7.08, 39.41], [3.26, 6.82, 39.41], [1.8, 7.2, 36.09], [2.78, 8.25, 36.09], [1.79, 7.2, 32.77], [3.21, 6.94, 32.77], [-1.6, 1.41, 42.94], [-0.62, 2.47, 42.94], [-1.63, 1.48, 39.41], [-0.21, 1.22, 39.41], [-1.67, 1.6, 36.09], [-0.69, 2.65, 36.09], [-1.67, 1.6, 32.75], [-0.25, 1.34, 32.77], [-1.07, 3.81, 42.94], [-0.09, 4.87, 42.94], [-1.1, 3.88, 39.41], [0.32, 3.62, 39.41], [-1.13, 4.0, 36.09], [-0.15, 5.05, 36.09], [-1.14, 4.0, 32.74], [0.28, 3.75, 32.77], [1.33, 4.61, 42.94], [2.31, 5.67, 42.94], [1.3, 4.68, 39.41], [-5.28, 8.42, 39.41], [1.27, 4.8, 36.09], [2.25, 5.85, 36.09], [1.26, 4.81, 32.77], [-5.32, 8.55, 32.78]], "largest_force_eV_per_A": 0.106}, "notes_on_the_results": {"warnings": ["The Fermi level has reached r²SCAN's own valence band, whose carriers hold it back, so the barriers are less sure. The edges are read just behind the relaxed atoms.", "A negative barrier's size isn't reliable, since the edges were corrected after the charge had settled, and the k-mesh misses the band's extremum. It means that there is little or no barrier, and that the other is about the gap.", "C has few states at its Fermi level, which its faces, strain or doping can therefore move, and it's calculated without spin–orbit coupling. On this k-mesh its slab shows a gap of 0.43 eV, within which that level is unsure, and the standard errors allow half of it.", "The joined cell has rearranged, moving an atom of Ge in Ge by 1.2 Å, and another search could end elsewhere.", "Alone, the slab of Ge has rearranged, moving an atom of Ge by 1.2 Å, much as in the joined cell. Its bare levels are that slab's, and the work is measured against it."]}, "run_times": ["structure search with the learned potential PET-MAD and D3 (210 atoms): 957 s on 16 vCPUs (AMD EPYC).", "r²SCAN+rVV10 potentials and edges of a bulk crystal in our DFT code (2 atoms): 3 s on 16 vCPUs (AMD EPYC).", "HSE06 band edges of a bulk crystal in our DFT code (2 atoms): 4 s on 16 vCPUs (AMD EPYC).", "r²SCAN+rVV10 relaxation of a slab in our DFT code, 3 runs (90 to 210 atoms): 159 to 775 s each on 16 vCPUs (AMD EPYC).", "r²SCAN+rVV10 single point of a slab in our DFT code (210 atoms): 269 s on 60 vCPUs (Intel Xeon).", "r²SCAN+rVV10 single point of a slab in our DFT code, 2 runs (90 to 120 atoms): 55 to 117 s each on 16 vCPUs (AMD EPYC)."]}